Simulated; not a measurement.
{"material": "amorphous Mg₃₆Si₃₂Al₂₂Ti₁₀ oxide", "family": "silicate, aluminate and oxynitride glasses", "design": {"Al": 22, "Mg": 36, "Sr": 0, "La": 0, "Y": 0, "Sc": 0, "Ta": 0, "Ti": 10, "nitrogen": 0}, "nominal_atomic_percent": {"Mg": 14.23, "Si": 12.65, "Al": 8.7, "Ti": 3.95, "O": 60.47}, "method": "One small cell of this glass, which a learned potential quenched from the melt. r²SCAN in the DFT code relaxed the atoms without spin, in a cell whose volume the potential had set, and HSE06 was run on the result. A gap lies between a cell's highest filled and lowest empty levels at Γ, so tail and defect states count. The formation energy is from the elements' crystals and O₂ and N₂ molecules, with no correction. The quench is many orders of magnitude faster than any real melt's, and the glass has no hydrogen or pores, so a deposited film may be denser or lighter. This composition may crystallise or unmix when it is really melted.", "check_against_measurements": "None of these values has been checked against measurements.", "atoms_in_the_cell": {"Al": 6, "Mg": 11, "O": 46, "Si": 10, "Ti": 3}, "shows_crystalline_order": false, "formation_energy_ev_per_atom": -2.982, "r2scan_gap_ev": 3.589, "hse06_gap_ev": 4.928, "relaxation": {"converged": true, "steps": 7, "energy_change_ev": -0.106, "largest_force_left_ev_per_angstrom": 0.034}, "structure_from_the_learned_potential": {"cubic_cell_side_angstrom": 9.833, "positions_angstrom": {"Al": [[3.842, 4.63, 0.703], [2.066, 6.132, 8.532], [9.566, 6.771, 0.861], [6.299, 1.007, 8.605], [5.132, 7.018, 5.316], [5.265, 6.81, 2.404]], "Mg": [[4.748, 4.233, 3.499], [3.025, 1.379, 5.087], [0.432, 4.003, 0.689], [7.873, 8.567, 5.179], [9.039, 1.513, 3.231], [2.971, 4.632, 5.832], [0.453, 9.071, 6.811], [8.861, 0.224, 0.428], [4.286, 9.315, 2.676], [2.327, 6.557, 3.02], [4.946, 7.573, 9.162]], "O": [[5.827, 1.338, 2.384], [1.687, 5.402, 4.456], [5.07, 8.014, 1.199], [3.225, 2.878, 3.499], [0.841, 5.859, 9.708], [0.305, 3.308, 5.796], [6.529, 9.095, 8.674], [5.999, 2.858, 4.659], [8.489, 8.332, 7.084], [4.689, 0.535, 4.457], [2.42, 3.614, 0.952], [8.663, 8.003, 9.784], [4.401, 5.507, 4.954], [6.225, 4.372, 6.913], [3.686, 5.827, 9.194], [6.899, 6.557, 8.345], [0.409, 1.847, 0.688], [3.552, 9.132, 8.766], [6.347, 5.459, 2.661], [0.139, 3.228, 8.471], [9.24, 9.678, 2.259], [4.358, 7.824, 6.709], [8.521, 4.969, 3.947], [7.486, 0.631, 4.378], [6.286, 1.769, 7.064], [3.944, 2.954, 6.272], [8.758, 5.182, 7.072], [8.648, 5.29, 1.283], [1.652, 4.953, 7.27], [9.823, 8.66, 4.868], [7.557, 3.131, 2.244], [4.839, 1.43, 9.413], [9.74, 0.498, 8.359], [5.298, 3.61, 0.988], [1.334, 1.039, 3.614], [2.316, 1.605, 8.691], [2.378, 9.807, 6.37], [5.388, 7.85, 3.812], [3.02, 0.703, 1.299], [2.621, 8.447, 3.333], [1.84, 7.637, 7.619], [0.598, 7.24, 2.279], [0.433, 3.266, 2.732], [3.864, 5.657, 2.177], [6.845, 6.714, 5.774], [7.285, 1.651, 0.141]], "Si": [[5.564, 2.989, 6.306], [3.414, 0.766, 9.55], [6.041, 1.278, 4.048], [0.728, 1.741, 8.932], [6.368, 2.428, 1.275], [0.209, 4.197, 7.161], [3.07, 8.655, 7.224], [7.196, 5.658, 6.962], [7.767, 4.754, 2.529], [7.722, 8.02, 8.436]], "Ti": [[0.806, 8.947, 3.29], [2.122, 2.208, 2.259], [0.348, 4.286, 4.22]]}}, "structure_relaxed_by_dft": {"cubic_cell_side_angstrom": 9.833, "positions_angstrom": {"Al": [[3.823, 4.636, 0.718], [2.066, 6.124, 8.531], [9.565, 6.767, 0.855], [6.289, 1.025, 8.591], [5.118, 7.002, 5.319], [5.273, 6.825, 2.387]], "Mg": [[4.773, 4.261, 3.494], [3.037, 1.333, 5.079], [0.414, 3.989, 0.699], [7.872, 8.553, 5.16], [9.091, 1.479, 3.282], [2.953, 4.58, 5.811], [0.46, 9.049, 6.808], [8.849, 0.241, 0.449], [4.277, 9.297, 2.682], [2.31, 6.556, 2.997], [4.951, 7.594, 9.149]], "O": [[5.841, 1.343, 2.378], [1.683, 5.359, 4.411], [5.092, 8.023, 1.185], [3.277, 2.867, 3.492], [0.836, 5.852, 9.699], [0.306, 3.287, 5.806], [6.537, 9.108, 8.66], [5.99, 2.867, 4.65], [8.493, 8.301, 7.076], [4.704, 0.53, 4.446], [2.395, 3.637, 0.976], [8.661, 8.007, 9.777], [4.38, 5.493, 4.977], [6.21, 4.373, 6.912], [3.683, 5.836, 9.204], [6.891, 6.566, 8.348], [0.378, 1.856, 0.695], [3.556, 9.151, 8.78], [6.353, 5.474, 2.654], [0.119, 3.221, 8.472], [9.254, 9.674, 2.265], [4.38, 7.822, 6.743], [8.515, 5.032, 3.925], [7.489, 0.642, 4.377], [6.297, 1.765, 7.038], [3.946, 2.928, 6.268], [8.75, 5.168, 7.068], [8.65, 5.281, 1.258], [1.641, 4.945, 7.264], [9.82, 8.693, 4.868], [7.568, 3.146, 2.24], [4.828, 1.472, 9.372], [9.741, 0.487, 8.367], [5.29, 3.619, 1.013], [1.372, 1.032, 3.611], [2.296, 1.622, 8.705], [2.385, 9.791, 6.373], [5.39, 7.834, 3.814], [3.055, 0.73, 1.306], [2.605, 8.439, 3.317], [1.856, 7.637, 7.63], [0.578, 7.232, 2.28], [0.428, 3.258, 2.794], [3.878, 5.669, 2.187], [6.841, 6.701, 5.767], [7.271, 1.669, 0.125]], "Si": [[5.563, 2.988, 6.292], [3.413, 0.797, 9.549], [6.048, 1.288, 4.04], [0.708, 1.736, 8.952], [6.369, 2.439, 1.276], [0.205, 4.18, 7.165], [3.083, 8.657, 7.245], [7.187, 5.658, 6.966], [7.769, 4.768, 2.51], [7.725, 8.023, 8.432]], "Ti": [[0.804, 8.925, 3.283], [2.153, 2.206, 2.298], [0.306, 4.305, 4.243]]}}, "run_times": ["a learned potential's quench at 7 K/ps in LAMMPS, 4 melts to a run, 4 runs (400 to 402 atoms): 3,208 to 3,934 s each on 4 vCPUs (AMD EPYC, Intel Xeon).", "a learned potential's quench of 6 small cells in LAMMPS (81 atoms): 239 s on 4 vCPUs (AMD EPYC).", "r²SCAN relaxation, 6 runs (76 to 83 atoms): 26 to 110 s each on 16 vCPUs (AMD EPYC, Intel Xeon).", "r²SCAN single point, 6 runs (76 to 83 atoms): 6 to 19 s each on 16 vCPUs (AMD EPYC, Intel Xeon).", "HSE06 single point, 6 runs (76 to 83 atoms): 11 to 55 s each on 16 vCPUs (AMD EPYC, Intel Xeon)."]}